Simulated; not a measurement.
{"series": "Ordered monolayers: R–SH → RS* + ½ H₂; bare tetragonal W₂N(001), of the β-Mo₂N type, with an N-rich top layer; 5.46 molecules per nm²", "what_changes": "the tail", "about": "These values are gathered from the members' own records, and the series may have further members that aren't given here. A pair of members is compared in the methods that have both. The methods disagree on it if two put it in opposite orders, each by more than any stated margin, and it's otherwise too close to tell if one is within that margin. Signs are counted likewise. A percentage is null where the mean size is within the margin. Agreement between methods doesn't show that they're right.", "quantities": [{"quantity": "the energy of the equation, per molecule, in eV", "methods_and_checks": ["Plane-wave PAW DFT in VASP 6.6.1, at 0 K with no vibrations. rev-vdW-DF2 relaxed the structures, and r²SCAN+rVV10, optB88-vdW and BEEF-vdW are single points on those. These calculations missed our marks against measured monolayers, as their changes of work function are off by 69 to 87%, mostly too negative, and their energies are unchecked. A second, harder search of 55 random layers found a packing over 0.1 eV lower for 3 of them, by up to 0.3 eV (16%). It moved their changes of work function, which depend strongly on the packing, by about 0.14 eV (12%) on average, and by up to 1.6 eV."], "members": [{"member": "R = butyl", "rev-vdW-DF2": -2.13, "r²SCAN+rVV10": -2.26, "optB88-vdW": -2.25, "BEEF-vdW": -1.69}, {"member": "R = octyl", "rev-vdW-DF2": -2.46, "r²SCAN+rVV10": -2.6, "optB88-vdW": -2.73, "BEEF-vdW": -1.91}, {"member": "R = dodecyl", "rev-vdW-DF2": -2.77, "r²SCAN+rVV10": -2.92, "optB88-vdW": -3.18, "BEEF-vdW": -2.13}, {"member": "R = octadecyl", "rev-vdW-DF2": -3.26, "r²SCAN+rVV10": -3.42, "optB88-vdW": -3.89, "BEEF-vdW": -2.46}], "agreement": {"margin": 0.1, "all methods": {"on_each_member's_sign": {"agree": 4, "disagree": 0}, "on_each_pair's_order": {"agree": 6, "disagree": 0}}, "r²SCAN+rVV10 against rev-vdW-DF2": {"on_each_member's_sign": {"agree": 4, "disagree": 0}, "on_each_pair's_order": {"agree": 6, "disagree": 0}, "mean_difference": -0.145, "mean_absolute_difference_as_percent_of_the_mean_size": 5.5, "mean_absolute_difference_in_changes_between_members_as_percent_of_their_mean_size": 2.7}, "optB88-vdW against rev-vdW-DF2": {"on_each_member's_sign": {"agree": 4, "disagree": 0}, "on_each_pair's_order": {"agree": 6, "disagree": 0}, "mean_difference": -0.358, "mean_absolute_difference_as_percent_of_the_mean_size": 13.5, "mean_absolute_difference_in_changes_between_members_as_percent_of_their_mean_size": 45.1}, "BEEF-vdW against rev-vdW-DF2": {"on_each_member's_sign": {"agree": 4, "disagree": 0}, "on_each_pair's_order": {"agree": 6, "disagree": 0}, "mean_difference": 0.607, "mean_absolute_difference_as_percent_of_the_mean_size": 22.9, "mean_absolute_difference_in_changes_between_members_as_percent_of_their_mean_size": 31.6}}}, {"quantity": "the change of work function, in eV", "methods_and_checks": ["Plane-wave PAW DFT in VASP 6.6.1, at 0 K with no vibrations. rev-vdW-DF2 relaxed the structures, and r²SCAN+rVV10, optB88-vdW and BEEF-vdW are single points on those. These calculations missed our marks against measured monolayers, as their changes of work function are off by 69 to 87%, mostly too negative, and their energies are unchecked. A second, harder search of 55 random layers found a packing over 0.1 eV lower for 3 of them, by up to 0.3 eV (16%). It moved their changes of work function, which depend strongly on the packing, by about 0.14 eV (12%) on average, and by up to 1.6 eV."], "members": [{"member": "R = butyl", "rev-vdW-DF2": -0.23, "r²SCAN+rVV10": 0.02, "optB88-vdW": -0.17, "BEEF-vdW": -0.08}, {"member": "R = octyl", "rev-vdW-DF2": -0.24, "r²SCAN+rVV10": 0.01, "optB88-vdW": -0.18, "BEEF-vdW": -0.09}, {"member": "R = dodecyl", "rev-vdW-DF2": -0.25, "r²SCAN+rVV10": 0.0, "optB88-vdW": -0.19, "BEEF-vdW": -0.1}, {"member": "R = octadecyl", "rev-vdW-DF2": -0.25, "r²SCAN+rVV10": 0.01, "optB88-vdW": -0.19, "BEEF-vdW": -0.1}], "agreement": {"margin": 0.3, "all methods": {"on_each_member's_sign": {"agree": 0, "disagree": 0, "too_close_to_tell": 4}, "on_each_pair's_order": {"agree": 0, "disagree": 0, "too_close_to_tell": 6}}, "r²SCAN+rVV10 against rev-vdW-DF2": {"on_each_member's_sign": {"agree": 0, "disagree": 0, "too_close_to_tell": 4}, "on_each_pair's_order": {"agree": 0, "disagree": 0, "too_close_to_tell": 6}, "mean_difference": 0.253, "mean_absolute_difference_as_percent_of_the_mean_size": null, "mean_absolute_difference_in_changes_between_members_as_percent_of_their_mean_size": null}, "optB88-vdW against rev-vdW-DF2": {"on_each_member's_sign": {"agree": 0, "disagree": 0, "too_close_to_tell": 4}, "on_each_pair's_order": {"agree": 0, "disagree": 0, "too_close_to_tell": 6}, "mean_difference": 0.06, "mean_absolute_difference_as_percent_of_the_mean_size": null, "mean_absolute_difference_in_changes_between_members_as_percent_of_their_mean_size": null}, "BEEF-vdW against rev-vdW-DF2": {"on_each_member's_sign": {"agree": 0, "disagree": 0, "too_close_to_tell": 4}, "on_each_pair's_order": {"agree": 0, "disagree": 0, "too_close_to_tell": 6}, "mean_difference": 0.15, "mean_absolute_difference_as_percent_of_the_mean_size": null, "mean_absolute_difference_in_changes_between_members_as_percent_of_their_mean_size": null}}}]}